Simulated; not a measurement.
{"formula": "BaSrZnAs2", "space_group": "Cmc2_1", "property": "surface energy and band edges", "of": {"face": "(0 0 1)", "terminations": ["half a plane of Sr, with Zn at 1.13 Å beneath it as cut", "half a plane of Sr, with Ba at 1.39 Å beneath it as cut"]}, "method": {"name": "r²SCAN+rVV10 on a slab", "program": "dft"}, "notes": ["The cut leaves half of one plane on each side, and a face that ends in a whole plane can have very different values.", "The cut breaks 6.6 Sr–As (3.02 to 3.15 Å), 2.7 Ba–As (3.21 Å) and 2.7 Zn–As (2.74 Å) bonds per nm², besides 2.7 Sr–Zn (3.20 Å) contacts, for the two new faces together.", "The slab's two sides differ, so its energy and stress are their means, and any pair of numbers is in the order of the terminations.", "The slab is bare and stoichiometric. A learned potential (PET-OMat) chose its cut."], "caution": "Some of these results are doubtful; see the notes after them.", "values": {"mean_surface_energy_J_per_m2": null, "ionisation_energy_eV": null, "electron_affinity_eV": null}, "structure": {"cell": {"a": 4.407, "b": 17.105, "c": 7.53}, "sites": [["Ba", "4a", 0, 0.2059, 0], ["Sr", "4a", 0, 0.0292, 0.3151], ["Zn", "4a", 0, 0.4111, 0.1651], ["As", "4a", 0, 0.1594, 0.5867], ["As", "4a", 0, 0.4416, 0.5227]], "relaxed_in": "r²SCAN+rVV10", "starting_structure": "a guess, made by putting other elements into another crystal's structure, and relaxing or resizing it with learned potentials", "slab": {"atoms": 60, "thickness_A": 22.6, "surface_cell": {"a": 8.83, "b": 8.81, "gamma": 75.6}}}, "ground_state": {"method": "r²SCAN+rVV10", "program": "dft", "energy_above_hull_meV_per_atom": 0, "magnetic_order": "none"}, "notes_on_the_results": {"notes": ["As cut, the slab has an electric field inside, from a polar cut or from charge that passes between its sides, and it wasn't relaxed. Another termination of this face needn't have one. Such a field tilts a slab's levels, and makes its energy depend on its thickness. So its figures are unreliable, and none is given as a value.", "The remaining notes are on the crystal's structure and ground state.", "At its size, the gap in r²SCAN+rVV10 is typically 20 to 40% too narrow, by our tests, and can be under half the real one."], "on_the_method": {"known_error": "None applies, since it gives no value."}}, "run_times": {"this_property": ["The learned potential PET-OMat, first guess at the structure, which DFT may not use (10 atoms): 13 s on 4 vCPUs (AMD EPYC).", "The learned potential PET-OMat, screening and relaxations of candidate slabs, 4 runs (at most 128 atoms): from 45 s (1 face) to 4.4 min (13 faces) on 16 vCPUs (AMD EPYC), summing to 7.2 min.", "r²SCAN+rVV10 relaxation in a fixed cell, 4 runs (cell with vacuum): from 20 s (20 atoms, 15 k-points, 5 steps) to 1.9 min (80 atoms, 6 k-points, 6 steps) on 16 vCPUs (AMD EPYC), summing to 3.6 min.", "r²SCAN+rVV10 single point, 16 runs: from 12 s (10 atoms, 128 k-points) to 5.5 min (60 atoms, 49 k-points, cell with vacuum) on 16 vCPUs (AMD EPYC), summing to 21 min.", "r²SCAN+rVV10 single point, 4 runs: from 23 s (10 atoms, 126 k-points) to 28 s (10 atoms, 112 k-points) on 4 vCPUs (AMD EPYC), summing to 1.7 min.", "r²SCAN+rVV10 single point with band energies, 2 runs (cell with vacuum): 54 s (30 atoms, 28 k-points, bands at 26 k-points) and 4.4 min (80 atoms, 8 k-points, bands at 14 k-points) on 16 vCPUs (AMD EPYC).", "r²SCAN+rVV10 single point with band energies, 2 runs (10 atoms, bands at 1 k-point): 12 s (48 k-points) and 17 s (80 k-points) on 4 vCPUs (AMD EPYC).", "HSE06 single point (10 atoms, 48 k-points): 20 s on 16 vCPUs (AMD EPYC).", "HSE06 single point, 2 runs (cell with vacuum): 63 s (20 atoms, 12 k-points) and 2.9 min (50 atoms, 3 k-points) on 16 vCPUs (AMD EPYC).", "Together these used 11 vCPU-hours.", "These runs were for 5 cuts of its faces together."]}}